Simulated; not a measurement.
{"formula": "Pd13S3", "space_group": "Fd-3m", "property": "plasma frequency and Fermi velocity", "method": {"name": "r²SCAN", "program": "The DFT code and BoltzTraP2 26.3.1", "known_error": "In our tests on 28 metals, its plasma frequencies missed the measured ones by 13% in the median and were mostly too high, most of all in the magnets Fe and FeSn, at 1.7 and 2.6 times the measured."}, "notes": ["BoltzTraP2 interpolated the bands from 22 irreducible k-points. The sums over the Fermi surface are at 300 K, without spin–orbit coupling. The plasma frequency is Drude's, unscreened. All electrons are taken to have one mean free path λ, which isn't calculated. Correlations that make electrons heavier are left out."], "structure": {"origin_choice": 2, "cell": {"a": 12.384}, "sites": [["Pd", "8a", 0.125, 0.125, 0.125], ["Pd", "16d", 0.5, 0.5, 0.5], ["Pd", "32e", 0.2716, 0.2716, 0.2716], ["Pd", "48f", 0.3473, 0.125, 0.125], ["S", "8b", 0.375, 0.375, 0.375], ["S", "16c", 0, 0, 0]], "relaxed_in": "r²SCAN", "starting_structure": "a guess, made by putting other elements into another crystal's structure, and relaxing or resizing it with learned potentials"}, "values": {"plasma_frequency_eV": 2.65, "rms_fermi_velocity_1e5_m_per_s": 2.42, "resistivity_times_mean_free_path_1e-16_ohm_m2": 18.7}, "ground_state": {"method": "r²SCAN", "program": "dft", "energy_above_hull_meV_per_atom": 96, "magnetic_order": "none"}, "notes_on_the_results": {"notes": ["On their own k-mesh, these sums have 0.68 states per eV and atom at the Fermi level."]}, "run_times": {"this_property": ["r²SCAN single point with band energies, 3 runs (32 atoms, 5×5×5 k-mesh): from 10 s (bands at 16 k-points) to 3.4 min (bands at 320 k-points) on 16 vCPUs, summing to 3.9 min.", "BoltzTraP2, band interpolation and Boltzmann transport, 2 runs (32 atoms, 17 bands): 7 s (16 irreducible k-points) and 7 s (22 irreducible k-points) on 4 vCPUs (AMD EPYC).", "Together these used 63 vCPU-minutes."]}}